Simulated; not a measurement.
{"formula": "K2VP2S7", "space_group": "C2/m", "property": "orbital make-up of the electronic states", "method": {"name": "r²SCAN+rVV10, with Löwdin's projections of the states", "program": "our DFT code", "known_error": "In our tests on 61 crystals, our DFT code and VASP agreed within 0.05 eV on a centre and 1 point on a share nine times in ten, but another choice of orbitals often changes a share by 10 to 60% of itself, and typically moves a centre by 0.1 eV, or by 0.3 for an early metal's d and 0.7 for a metal's p."}, "notes": ["Our DFT code projects the states on free atoms' orbitals, made orthogonal by Löwdin's method, and our own script averages over energy, so counts and shares are approximate.", "A shell's centre is the mean energy of the middle 80% of its filled states, over all its element's atoms, and its marks are the means around their 10% and 90% points. Its count includes its share of the bonds, so a formally empty shell has one too.", "Energies are from the valence-band top, and states are counted down to −17 eV. A shell may have gaps between its marks, so its centre is a mean and needn't be a level. Weight in a distant band can pull a mark far out, and the centre too.", "The shares of the highest filled and the lowest empty state are means over any states that are degenerate with them. Those within 0.3 eV can differ, since a flatter band nearby can outweigh that state.", "The rest of the states lies in shells that aren't named, such as most elements' outer s, or in no orbital, as between the atoms. Most metals' empty p shells aren't projected on, so their neighbours' counts and shares take in part of that weight.", "The remaining notes are on the crystal's structure and ground state.", "Without a U, the gap in r²SCAN+rVV10 of a compound with moments on an open d shell can be several times too narrow.", "r²SCAN+rVV10 can choose the wrong magnetic order, or give one to a crystal that really has none."], "values": {"filled_shells": {"K 3p": {"electrons_per_atom": 6.0, "centre_eV": -13.3, "lower_mark_eV": -13.6, "upper_mark_eV": -13.0}, "V 3d": {"electrons_per_atom": 3.6, "centre_eV": -1.68, "lower_mark_eV": -5.1, "upper_mark_eV": -0.1}, "P 3p": {"electrons_per_atom": 2.9, "centre_eV": null, "lower_mark_eV": null, "upper_mark_eV": -3.6}, "S 3p": {"electrons_per_atom": 4.7, "centre_eV": -2.74, "lower_mark_eV": -6.0, "upper_mark_eV": -0.9}}, "shares_within_0.3_eV_of_the_valence_band_top_percent": {"V 3d": 55, "S 3p": 41, "P 3p": 1, "the rest": 3}, "shares_within_0.3_eV_of_the_conduction_band_bottom_percent": {"V 3d": 77, "S 3p": 19, "P 3p": 1, "the rest": 3}, "shares_of_the_highest_filled_state_percent": {"V 3d": 49, "S 3p": 47, "P 3p": 1, "the rest": 3}, "shares_of_the_lowest_empty_state_percent": {"V 3d": 77, "S 3p": 19, "P 3p": 1, "the rest": 3}}, "structure": {"cell": {"a": 14.213, "b": 10.305, "c": 8.476, "beta": 110.06}, "sites": [["K", "8j", 0.17, 0.219, 0.6645], ["V", "4g", 0, 0.3192, 0], ["P", "4i", 0.0594, 0, 0.9411], ["P", "4i", 0.3923, 0, 0.6859], ["S", "4i", 0.0046, 0, 0.6925], ["S", "4i", 0.2673, 0, 0.4865], ["S", "4i", 0.3704, 0, 0.9195], ["S", "8j", 0.0286, 0.3316, 0.2971], ["S", "8j", 0.1372, 0.1664, 0.0375]], "relaxed_in": "r²SCAN+rVV10", "starting_structure": "a guess, made by putting other elements into another crystal's structure, and relaxing or resizing it with learned potentials"}, "ground_state": {"method": "r²SCAN+rVV10", "program": "our DFT code", "energy_above_hull_meV_per_atom": 0, "magnetic_order": "antiferromagnetic"}, "notes_on_the_results": {"notes": ["Part of P 3p lies far down, among the s bands, which pull its lower mark down to −13.4 eV, and can pull its centre too, which comes out at −7.76 eV, so neither is given as a value.", "The highest energy at which K 3p holds most of the states is −13.15 eV, with no empty range between that and the next filled states."]}, "run_times": {"this_property": ["Our DFT code, r²SCAN+rVV10 single point with density of states (24 atoms, 4×4×4 k-mesh, 7×7×7 k-mesh for the density of states, spin-polarised): 5.5 min on 16 vCPUs (Intel Xeon)."]}}